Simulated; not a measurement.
{"formula": "Fr2HfTe3O12", "space_group": "R-3m", "property": "Bader charges", "method": {"name": "r²SCAN, with Bader's analysis of the density", "program": "our DFT code", "known_error": "In our tests on over 100 crystals, our DFT code's and VASP's mean charges of an element differed by 0.01 e in the median, and by about 0.3 e at most, in perchlorates, where our DFT code's match a calculation with all the electrons."}, "notes": ["A Bader charge is not an oxidation state: in a salt it's usually smaller, and in an alloy it also counts how the atoms share the space.", "Our own script averages the atoms' charges, and gives any maximum of the density on a bond between two like atoms of a non-metal or metalloid to those atoms.", "The values leave out spin–orbit coupling.", "The remaining notes are on the crystal's structure and ground state.", "Nearly all the compounds of Fr from which the hull is built are copies of like elements' compounds, so a missing competing phase is likelier than usual.", "The gap in r²SCAN is typically 20 to 30% too narrow, by our tests."], "values": {"mean_charges_e": {"Fr": 0.93, "Hf": 2.77, "Te": 3.51, "O": -1.26}, "mean_basin_volumes_Å3": {"Fr": 37.3, "Hf": 9.8, "Te": 8.4, "O": 14.1}}, "structure": {"cell": {"a": 7.273, "c": 18.223}, "sites": [["Fr", "6c", 0, 0, 0.3736], ["Hf", "3a", 0, 0, 0], ["Te", "9d", 0.5, 0, 0.5], ["O", "18h", 0.1299, 0.8701, 0.1882], ["O", "18h", 0.1324, 0.8676, 0.9333]], "relaxed_in": "r²SCAN", "starting_structure": "a guess, made by putting other elements into another crystal's structure, with its cell estimated from like compounds, by learned potentials and a fit to DFT's volumes"}, "ground_state": {"method": "r²SCAN", "program": "our DFT code", "energy_above_hull_meV_per_atom": 0, "magnetic_order": "none"}, "run_times": {"this_property": ["Our DFT code, r²SCAN single point with Bader charges (18 atoms, 5×5×5 k-mesh): 24 s on 4 vCPUs (AMD EPYC)."]}}